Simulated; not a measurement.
{"material": "Cmm2 V₂MoO₈(010) on Pnma Sn₂S₃(101)", "family": "junctions of semiconductors and insulators", "design": {"substrate": "Sn2S3", "film": "V2MoO8", "fit": 1}, "method": "One abrupt interface between two stoichiometric slabs in vacuum, at 0 K, with the film strained to the substrate. Indices are on the axes of each space group's standard setting. Each crystal was relaxed beforehand in r²SCAN+rVV10 in VASP. The learned potential PET-MAD ranked its faces and endings, and with D3 chose the arrangement, and but for magnetic metals and some other magnets set the film's thinning and inner displacements and each slab's far face, which DFT holds as they are. r²SCAN+rVV10 in our DFT code (PAW, 480 eV, dipole correction) relaxed up to 6 Å on each side of the interface, and the same atoms of each slab alone, for up to three pairs of endings. The values are those of the pair with the highest work of separation less the cost of its two cuts, which is the potential's less what the bare slabs gain in DFT. Band edges are those of the unstrained bulk crystals in HSE06, plus any spin–orbit shift from r²SCAN in VASP, lined up by the atoms' potentials in each slab's middle, and followed to the interface along any field there.", "check_against_measurements": {"summary": "The valence offsets were compared with published measurements on 103 pairs, whatever face was measured, and the conduction offsets on 40, many of them derived from measured gaps. They were 0.91 and 0.93 eV off (root mean square). Half of the valence offsets were within 0.38 eV, but 19 missed by over 1 eV, and the worst by 3.9 eV. Sorted afterwards, those with a face that is said to be made neutral by a partly filled plane, or with a warning of a field, did no better than predicting no change, and those with a gap of over 6 eV were about 1.2 eV off. The work and the dipole are unchecked. About a fifth of the library was added after this comparison: most of its magnets, ordered alloys and semimetals, every crystal of over 24 atoms, and those with Pr, Nd or a noble gas.", "properties": {"valence offset": {"bar": "missed, with a mean error in a change of 0.92 eV, against a bar of 0.35 and 1.76 for predicting no change", "least_change_taken_as_resolved": "0.95 eV"}, "conduction offset": {"bar": "missed, with a mean error in a change of 0.70 eV, against a bar of 0.35 and 1.42 for predicting no change", "least_change_taken_as_resolved": "0.95 eV"}}}, "known_limit": "Our DFT code often warns that a k-mesh, which is shifted off Γ, lacks the crystal's symmetry. For 107 bulk crystals with that warning, the HSE06 gaps were within 0.1 eV of VASP's. Its effect on the slabs is untested.", "warnings": ["Nothing tests how far the two crystals would react in time, or whether this interface could be grown. Other faces, endings or oxygen contents can give very different values."], "caution": "Some of these results are doubtful; see the notes after them.", "substrate": {"formula": "Sn2S3", "space_group": "Pnma", "lattice_lengths_A": [8.954, 3.755, 14.103], "face": "(101)", "cells_in_the_ending": 1, "outer_planes_before_relaxing": "Sn, S at 1.1 Å, SnS₂ at 2.4 Å", "on_the_relaxed_bare_face": "each element's outermost atom lies at a depth of 0.0 Å for Sn and 0.9 Å for S", "hse06_gap_eV": 1.22, "r2scan_rvv10_gap_without_spin_orbit_coupling_eV": 0.81, "spin_orbit_coupling_included": true, "bare_ionisation_energy_eV": 5.07, "bare_electron_affinity_eV": 3.85}, "film": {"formula": "V2MoO8", "space_group": "Cmm2", "lattice_lengths_A": [3.654, 19.198, 3.999], "face": "(010)", "cells_in_the_ending": 1, "outer_planes_before_relaxing": "O, VO at 0.4 Å, O at 2.1 Å", "on_the_relaxed_bare_face": "each element's outermost atom lies at a depth of 0.0 Å for O, 0.8 Å for V and 4.4 Å for Mo", "note": "The lattice lengths are the unstrained crystal's, and the bare levels the strained film's.", "hse06_gap_eV": 1.95, "r2scan_rvv10_gap_without_spin_orbit_coupling_eV": 1.01, "spin_orbit_coupling_included": true, "bare_ionisation_energy_eV": 8.36, "bare_electron_affinity_eV": 6.41}, "fit": "4 cells of V₂MoO₈(010) on 1 of Sn₂S₃(101), with [100] along [010], in 62.7 Å² and 192 atoms; the film is strained by +4.4% and +2.8% in the plane and −2.5% along its normal", "values": {"valence_offset_eV": -1.72, "conduction_offset_eV": -0.99, "work_of_separation_J_per_m2": 0.62, "shortest_distance_across_A": 2.08, "interface_dipole_eV": 1.57, "alignment": "staggered (type II), with the lower conduction edge in V₂MoO₈ and the higher valence edge in Sn₂S₃"}, "standard_errors": {"valence_offset_eV": 0.2, "conduction_offset_eV": 0.2, "interface_dipole_eV": 0.2}, "definitions": {"valence_offset_eV": "The film's valence edge less the substrate's.", "conduction_offset_eV": "The film's conduction edge less the substrate's.", "work_of_separation_J_per_m2": "The energy to part the interface into two relaxed slabs, with the film still strained.", "shortest_distance_across_A": "The shortest distance between an atom of the substrate and one of the film.", "interface_dipole_eV": "How far joining raises the film's levels against the substrate's, from where a common vacuum level puts them.", "standard_errors": "Rough allowances for tied endings, a field in a slab, charge in r²SCAN's bands or a semimetal's gap on the k-mesh. They aren't statistical, and leave out the method's own error."}, "search": ["the learned potential PET-MAD, with D3's dispersion, relaxed 32 placings, and has a work of separation of 0.66 J/m² for this one", "Sn₂S₃ ends, before relaxing and in one cell of its face, in Sn, S at 1.1 Å, SnS₂ at 2.4 Å", "V₂MoO₈ ends, before relaxing and in one cell of its face, in O, VO at 0.4 Å, O at 2.1 Å"], "other_endings": [], "bonding": "shortest distance across 2.08 Å (O–Sn, the film's atom first); contacts within 1.17 times their covalent radii and 0.7 Å of both atoms' shortest: O–Sn 6.4 per nm² at 2.08–2.25 Å, V–S 1.6 per nm² at 2.81 Å", "structure": {"cell_A": [[3.755, 0.0, 0.0], [0.0, 16.705, 0.0], [0.0, 0.0, 67.2]], "symbols": "Sn S S S Sn Sn S Sn S S S S Sn S Sn Sn S S Sn S S Sn S S Sn Sn S Sn S S S S Sn S Sn Sn S S Sn S S Sn S S Sn Sn S Sn S S S S Sn S Sn Sn S S S Sn O V O O Mo O O O O V O O V O O Mo O O O O V O O V O O Mo O O O O V O O V O O Mo O O O O V O O V O O Mo O O O O V O O V O O Mo O O O O V O O V O O Mo O O O O V O O V O O Mo O O O O V O O V O O Mo O O O O V O O V O O Mo O O O O V O O V O O Mo O O O O V O O V O O Mo O O O O V O", "substrate_atoms": 60, "positions_from_the_learned_potential_A": [[0.95, 12.47, 7.39], [2.82, 10.97, 8.34], [0.94, 5.2, 9.58], [0.94, 13.75, 9.64], [0.94, 7.85, 9.84], [2.82, 12.24, 10.59], [2.82, 2.43, 11.2], [2.82, 4.97, 11.31], [0.94, 10.69, 11.48], [2.82, 7.53, 11.6], [0.94, 16.43, 12.75], [2.82, 13.38, 12.85], [0.94, 2.23, 12.98], [0.94, 4.82, 13.12], [0.94, 11.83, 13.8], [2.82, 16.04, 14.53], [2.82, 10.33, 14.69], [2.82, 2.07, 14.74], [0.94, 7.5, 14.81], [0.94, 13.15, 15.93], [2.82, 6.05, 15.96], [2.82, 11.69, 17.07], [0.94, 0.42, 17.14], [0.94, 8.87, 17.2], [0.94, 3.16, 17.36], [2.82, 7.37, 18.09], [2.82, 14.38, 18.77], [2.82, 0.25, 18.88], [0.94, 5.84, 19.07], [2.82, 2.74, 19.16], [0.94, 11.65, 20.28], [2.82, 8.56, 20.38], [0.94, 14.15, 20.57], [0.94, 0.02, 20.68], [0.94, 7.03, 21.35], [2.82, 11.24, 22.09], [2.82, 5.53, 22.24], [2.82, 13.98, 22.3], [0.94, 2.71, 22.37], [0.94, 8.35, 23.49], [2.82, 1.25, 23.52], [2.82, 6.89, 24.63], [0.94, 12.33, 24.7], [0.94, 4.07, 24.76], [0.94, 15.07, 24.92], [2.81, 2.57, 25.63], [2.82, 9.58, 26.37], [2.82, 12.18, 26.46], [0.93, 1.03, 26.61], [2.82, 14.68, 26.69], [0.95, 6.91, 28.01], [2.8, 3.77, 27.89], [0.96, 9.46, 28.18], [0.95, 12.0, 28.25], [0.92, 2.25, 28.81], [2.83, 6.67, 29.81], [2.79, 0.75, 29.85], [2.85, 9.32, 29.93], [0.91, 3.75, 30.87], [2.77, 2.18, 31.92], [2.83, 0.35, 59.81], [0.7, 0.69, 59.43], [0.85, 14.8, 59.64], [0.81, 0.46, 57.7], [1.05, 0.89, 55.87], [0.97, 15.11, 55.87], [2.78, 0.56, 55.86], [0.81, 0.46, 54.05], [0.82, 15.05, 52.4], [0.8, 0.95, 52.34], [2.69, 0.62, 51.98], [0.81, 0.61, 50.42], [2.68, 0.95, 50.05], [2.69, 15.04, 49.99], [2.69, 0.46, 48.35], [2.88, 0.89, 46.52], [2.78, 15.1, 46.52], [0.86, 0.54, 46.52], [2.69, 0.46, 44.69], [2.69, 15.05, 43.04], [2.68, 0.95, 42.98], [0.82, 0.62, 42.62], [2.69, 0.61, 41.06], [0.8, 0.95, 40.7], [0.81, 15.04, 40.64], [0.81, 0.46, 38.99], [0.92, 0.74, 37.18], [0.86, 15.05, 37.21], [2.72, 0.44, 37.08], [0.82, 0.14, 35.23], [0.92, 14.85, 33.21], [0.68, 16.56, 33.6], [2.78, 0.04, 33.25], [2.83, 4.53, 59.81], [0.7, 4.87, 59.43], [0.85, 2.27, 59.64], [0.81, 4.64, 57.7], [1.05, 5.07, 55.87], [0.97, 2.59, 55.87], [2.78, 4.74, 55.86], [0.81, 4.64, 54.05], [0.82, 2.52, 52.4], [0.8, 5.13, 52.34], [2.69, 4.79, 51.98], [0.81, 4.79, 50.42], [2.68, 5.13, 50.05], [2.69, 2.51, 49.99], [2.69, 4.64, 48.35], [2.88, 5.06, 46.52], [2.78, 2.57, 46.52], [0.86, 4.71, 46.52], [2.69, 4.64, 44.69], [2.69, 2.52, 43.04], [2.68, 5.13, 42.98], [0.82, 4.79, 42.62], [2.69, 4.79, 41.06], [0.8, 5.13, 40.7], [0.81, 2.51, 40.64], [0.81, 4.64, 38.99], [0.91, 4.98, 37.17], [0.87, 2.43, 37.08], [2.72, 4.67, 37.11], [0.85, 4.41, 35.26], [0.9, 1.54, 32.7], [0.86, 4.4, 33.57], [2.76, 3.74, 33.32], [2.83, 8.71, 59.81], [0.7, 9.04, 59.43], [0.85, 6.45, 59.64], [0.81, 8.82, 57.7], [1.05, 9.24, 55.87], [0.97, 6.76, 55.87], [2.78, 8.92, 55.86], [0.81, 8.82, 54.05], [0.82, 6.69, 52.4], [0.8, 9.31, 52.34], [2.69, 8.97, 51.98], [0.81, 8.96, 50.42], [2.68, 9.3, 50.05], [2.69, 6.69, 49.99], [2.69, 8.82, 48.35], [2.88, 9.24, 46.52], [2.78, 6.75, 46.52], [0.86, 8.89, 46.52], [2.69, 8.82, 44.69], [2.69, 6.69, 43.04], [2.68, 9.31, 42.98], [0.82, 8.97, 42.62], [2.69, 8.96, 41.06], [0.8, 9.3, 40.7], [0.81, 6.69, 40.64], [0.81, 8.82, 38.99], [0.79, 9.23, 37.18], [0.86, 6.68, 37.04], [2.71, 8.88, 37.05], [0.85, 9.23, 35.14], [0.87, 5.91, 33.13], [1.02, 9.56, 33.51], [2.62, 9.14, 33.13], [2.83, 12.88, 59.81], [0.7, 13.22, 59.43], [0.85, 10.63, 59.64], [0.81, 12.99, 57.7], [1.05, 13.42, 55.87], [0.97, 10.94, 55.87], [2.78, 13.09, 55.86], [0.81, 12.99, 54.05], [0.82, 10.87, 52.4], [0.8, 13.48, 52.34], [2.69, 13.14, 51.98], [0.81, 13.14, 50.42], [2.68, 13.48, 50.05], [2.69, 10.86, 49.99], [2.69, 12.99, 48.35], [2.88, 13.41, 46.52], [2.78, 10.92, 46.52], [0.86, 13.07, 46.52], [2.69, 12.99, 44.69], [2.69, 10.87, 43.04], [2.68, 13.48, 42.98], [0.82, 13.14, 42.62], [2.69, 13.14, 41.06], [0.8, 13.48, 40.7], [0.81, 10.86, 40.64], [0.81, 12.99, 38.99], [0.92, 13.36, 37.21], [0.81, 10.93, 37.24], [2.69, 13.04, 37.1], [0.73, 13.04, 35.25], [0.92, 11.21, 33.24], [0.62, 13.1, 33.59], [2.78, 13.03, 33.21]], "relaxed_positions_A": [[0.95, 12.47, 7.39], [2.82, 10.97, 8.34], [0.94, 5.2, 9.58], [0.94, 13.75, 9.64], [0.94, 7.85, 9.84], [2.82, 12.24, 10.59], [2.82, 2.43, 11.2], [2.82, 4.97, 11.31], [0.94, 10.69, 11.48], [2.82, 7.53, 11.6], [0.94, 16.43, 12.75], [2.82, 13.38, 12.85], [0.94, 2.23, 12.98], [0.94, 4.82, 13.12], [0.94, 11.83, 13.8], [2.82, 16.04, 14.53], [2.82, 10.33, 14.69], [2.82, 2.07, 14.74], [0.94, 7.5, 14.81], [0.94, 13.15, 15.93], [2.82, 6.05, 15.96], [2.82, 11.69, 17.07], [0.94, 0.42, 17.14], [0.94, 8.87, 17.2], [0.94, 3.16, 17.36], [2.82, 7.37, 18.09], [2.82, 14.38, 18.77], [2.82, 0.25, 18.88], [0.94, 5.84, 19.07], [2.82, 2.74, 19.16], [0.94, 11.65, 20.28], [2.82, 8.56, 20.38], [0.94, 14.15, 20.57], [0.94, 0.02, 20.68], [0.94, 7.03, 21.35], [2.82, 11.24, 22.09], [2.82, 5.53, 22.24], [2.82, 13.98, 22.3], [0.94, 2.71, 22.37], [0.94, 8.35, 23.49], [2.82, 1.25, 23.52], [2.82, 6.89, 24.63], [0.94, 12.33, 24.7], [0.94, 4.07, 24.76], [0.94, 15.07, 24.92], [2.81, 2.57, 25.63], [2.84, 9.59, 26.37], [2.82, 12.19, 26.46], [0.93, 1.02, 26.61], [2.82, 14.68, 26.71], [0.97, 6.92, 28.02], [2.8, 3.79, 27.88], [0.97, 9.46, 28.18], [0.96, 11.99, 28.25], [0.92, 2.27, 28.81], [2.85, 6.67, 29.83], [2.79, 0.76, 29.84], [2.87, 9.33, 29.93], [0.92, 3.76, 30.85], [2.77, 2.12, 31.97], [2.85, 0.4, 59.84], [0.72, 0.74, 59.46], [0.87, 14.85, 59.68], [0.83, 0.51, 57.73], [1.08, 0.94, 55.91], [0.99, 15.16, 55.9], [2.8, 0.61, 55.9], [0.83, 0.51, 54.08], [0.84, 15.09, 52.43], [0.83, 1.0, 52.38], [2.71, 0.66, 52.02], [0.84, 0.66, 50.45], [2.7, 0.99, 50.09], [2.71, 15.08, 50.03], [2.71, 0.51, 48.38], [2.91, 0.93, 46.55], [2.8, 15.14, 46.55], [0.88, 0.58, 46.55], [2.71, 0.51, 44.72], [2.71, 15.09, 43.07], [2.7, 1.0, 43.02], [0.84, 0.66, 42.66], [2.71, 0.66, 41.09], [0.82, 0.99, 40.73], [0.84, 15.08, 40.67], [0.83, 0.51, 39.03], [0.82, 0.73, 37.2], [0.81, 15.04, 37.19], [2.72, 0.41, 37.11], [0.88, 0.15, 35.21], [0.9, 14.91, 33.22], [0.94, 16.61, 33.58], [2.77, 0.23, 33.18], [2.85, 4.57, 59.84], [0.72, 4.91, 59.46], [0.87, 2.32, 59.68], [0.83, 4.68, 57.73], [1.08, 5.11, 55.91], [0.99, 2.63, 55.9], [2.8, 4.78, 55.9], [0.83, 4.68, 54.08], [0.84, 2.56, 52.43], [0.83, 5.17, 52.38], [2.71, 4.84, 52.02], [0.84, 4.83, 50.45], [2.7, 5.17, 50.09], [2.71, 2.56, 50.03], [2.71, 4.68, 48.38], [2.91, 5.11, 46.55], [2.8, 2.61, 46.55], [0.88, 4.76, 46.55], [2.71, 4.68, 44.72], [2.71, 2.56, 43.07], [2.7, 5.17, 43.02], [0.84, 4.84, 42.66], [2.71, 4.83, 41.09], [0.82, 5.17, 40.73], [0.84, 2.56, 40.67], [0.83, 4.68, 39.03], [0.82, 4.99, 37.18], [0.84, 2.42, 37.08], [2.72, 4.66, 37.14], [0.87, 4.41, 35.27], [0.88, 1.61, 32.7], [0.89, 4.34, 33.59], [2.77, 3.7, 33.35], [2.85, 8.75, 59.84], [0.72, 9.09, 59.46], [0.87, 6.49, 59.68], [0.83, 8.86, 57.73], [1.08, 9.29, 55.91], [0.99, 6.81, 55.9], [2.8, 8.96, 55.9], [0.83, 8.86, 54.08], [0.84, 6.74, 52.43], [0.83, 9.35, 52.38], [2.71, 9.01, 52.02], [0.84, 9.01, 50.45], [2.7, 9.35, 50.09], [2.71, 6.73, 50.03], [2.71, 8.86, 48.38], [2.91, 9.28, 46.55], [2.8, 6.79, 46.55], [0.88, 8.94, 46.55], [2.71, 8.86, 44.72], [2.71, 6.74, 43.07], [2.7, 9.35, 43.02], [0.84, 9.01, 42.66], [2.71, 9.01, 41.09], [0.82, 9.35, 40.73], [0.84, 6.73, 40.67], [0.83, 8.86, 39.03], [0.84, 9.23, 37.21], [0.84, 6.68, 37.03], [2.71, 8.87, 37.08], [0.83, 9.27, 35.12], [0.88, 5.85, 33.14], [0.99, 9.58, 33.5], [2.58, 9.13, 33.12], [2.85, 12.93, 59.84], [0.72, 13.26, 59.46], [0.87, 10.67, 59.68], [0.83, 13.04, 57.73], [1.08, 13.46, 55.91], [0.99, 10.98, 55.9], [2.8, 13.14, 55.9], [0.83, 13.04, 54.08], [0.84, 10.91, 52.43], [0.83, 13.53, 52.38], [2.71, 13.19, 52.02], [0.84, 13.18, 50.45], [2.7, 13.52, 50.09], [2.71, 10.91, 50.03], [2.71, 13.04, 48.38], [2.91, 13.46, 46.55], [2.8, 10.97, 46.55], [0.88, 13.11, 46.55], [2.71, 13.04, 44.72], [2.71, 10.91, 43.07], [2.7, 13.53, 43.02], [0.84, 13.19, 42.66], [2.71, 13.18, 41.09], [0.82, 13.52, 40.73], [0.84, 10.91, 40.67], [0.83, 13.04, 39.03], [0.78, 13.35, 37.23], [0.83, 10.93, 37.25], [2.68, 13.02, 37.12], [0.78, 13.03, 35.22], [0.9, 11.23, 33.2], [0.64, 13.1, 33.59], [2.78, 13.07, 33.23]], "largest_force_eV_per_A": 0.128}, "notes_on_the_results": {"warnings": ["In the slab of V₂MoO₈, the elements' potentials have shifted from the bulk's by amounts that differ by 0.41 eV, and their mean places its edges.", "In r²SCAN's narrower gaps the two crystals' bands overlap, so charge that passes between them may make the offsets too small.", "The joined cell has rearranged, moving an atom of O in V₂MoO₈ by 1.4 Å, and another search could end elsewhere.", "Alone, the slab of V₂MoO₈ has rearranged, moving an atom of O by 2.6 Å. Its bare levels are that slab's, and the work is measured against it."]}, "run_times": ["structure search with the learned potential PET-MAD and D3 (192 atoms): 742 s on 16 vCPUs (AMD EPYC).", "r²SCAN+rVV10 potentials and edges of a bulk crystal in our DFT code, 2 runs (11 to 20 atoms): 14 to 20 s each on 16 vCPUs (AMD EPYC, Intel Xeon).", "HSE06 band edges of a bulk crystal in our DFT code (20 atoms): 7 s on 60 vCPUs (AMD EPYC).", "HSE06 band edges of a bulk crystal in our DFT code (11 atoms): 19 s on 16 vCPUs (Intel Xeon).", "r²SCAN+rVV10 relaxation of a slab in our DFT code, 3 runs (60 to 192 atoms): 88 to 3,002 s each on 16 vCPUs (Intel Xeon).", "r²SCAN+rVV10 single point of a slab in our DFT code, 3 runs (60 to 192 atoms): 95 to 565 s each on 16 vCPUs (Intel Xeon)."]}